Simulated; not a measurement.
{"series": "Pairs of an interstitial F with a defect on a site of Si in 4H-SiC, at the charge +2", "what_changes": "the partner", "about": "These values are gathered from the members' own records, and the series may have further members that aren't given here. A pair of members is compared in the methods that have both. The methods disagree on it if two put it in opposite orders, each by more than any stated margin, and it's otherwise too close to tell if one is within that margin. Signs are counted likewise. A percentage is null where the mean size is within the margin. Agreement between methods doesn't show that they're right.", "quantities": [{"quantity": "the relaxation volume with the Fermi level tied to the conduction band's edge, in Å³", "methods_and_checks": ["Plane-wave PAW DFT, from supercells' stresses, with each method on its own lattice. Against measurements, and as a share of their mean size, HSE06 missed the volumes of 12 dopants in Si, Ge, GaAs and diamond by 20% on average, the pressure shifts of 16 levels in Si, Ge, GaAs and InP by 19%, and the traceless dipoles of 6 defects in Si and diamond by 26%, with every clear sign right. Most of those levels' shifts are largely the band's own. No other host was checked, and so no oxide or nitride."], "members": [{"member": "As on a site of Si", "note": "In the search this pair lay above its separated parts at every Fermi level, so it isn't bound, and would last only while they can't move.", "HSE06": 12.7, "DD-r²SCAN": 12.9, "r²SCAN": 13.2}, {"member": "P on a site of Si", "note": "In the search this pair lay above its separated parts at every Fermi level, so it isn't bound, and would last only while they can't move.", "HSE06": 8.3, "DD-r²SCAN": 8.5, "r²SCAN": 8.7}], "agreement": {"margin": 0.7, "all methods": {"on_each_member's_sign": {"agree": 2, "disagree": 0}, "on_each_pair's_order": {"agree": 1, "disagree": 0}}, "DD-r²SCAN against HSE06": {"on_each_member's_sign": {"agree": 2, "disagree": 0}, "on_each_pair's_order": {"agree": 1, "disagree": 0}, "mean_difference": 0.2, "mean_absolute_difference_as_percent_of_the_mean_size": 1.9, "mean_absolute_difference_in_changes_between_members_as_percent_of_their_mean_size": 0.0}, "r²SCAN against HSE06": {"on_each_member's_sign": {"agree": 2, "disagree": 0}, "on_each_pair's_order": {"agree": 1, "disagree": 0}, "mean_difference": 0.45, "mean_absolute_difference_as_percent_of_the_mean_size": 4.3, "mean_absolute_difference_in_changes_between_members_as_percent_of_their_mean_size": 2.3}}}]}